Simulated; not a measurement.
{"series": "Nb clusters on Mo(110), with half a layer of O in threefold hollows (2×1)", "what_changes": "the number of atoms", "about": "These values are gathered from the members' own records, and the series may have further members that aren't given here. A pair of members is compared in the methods that have both. The methods disagree on it if two put it in opposite orders, each by more than any stated margin, and it's otherwise too close to tell if one is within that margin. Signs are counted likewise. A percentage is null where the mean size is within the margin. Agreement between methods doesn't show that they're right.", "quantities": [{"quantity": "energy per atom over the bulk metal, in eV", "methods_and_checks": ["Slab DFT in our DFT code, on the lowest flat and heaped clusters that a search with learned potentials and DFT found. Each semilocal method relaxed those, and any hybrid's or VASP's values are single points. A positive binding is a gain. One that breaks or much stretches a bond of the slab counts as reacted, and is used only where no other was found, or where most clusters react. A cluster is heaped if an atom sits on top of others, or stands over 1.2 Å above one and clearly further from the slab, so an upright one counts. Any other is called flat, and can be tilted, puckered or even three-dimensional. Either may be a saddle. This method missed our own marks against measurements. In r²SCAN+rVV10, dimers' binding on metals had a median error of 47% (0.09 eV; always guessing the measured median gives 34%), too strong in 6 of 14, with the right sign in 10 of 11 changes over 0.1 eV. Lone atoms' binding, nearly all on metals, had a median error of 26% (0.53 eV; always guessing the measured median gives 15%), too strong in 21 of 26, with the right sign in 48 of 62 changes over 0.1 eV. Whether the flat cluster of six is the lower gave the observed wetting in 50 of 59 pairs, and wrongly said 'wets' in 9 and 'does not wet' in 0, while guessing that metals alone are wetted gets 50. No nitride, silica or passivated face was among these. The search can miss a form's lowest cluster, and the slab, its mesh or a sheet's cell can be too small. A search of twice the effort from another seed, on 25 random pairs whose surface mostly stays intact, ended over 0.1 eV lower for 8 of 129 structures and as much higher for 1 (by at most 1.2 eV, or 11% of that one's binding against free atoms). It found 6 forms that the first hadn't, and missed 3. With a denser mesh (and a metal one layer thicker) or a wider sheet, the binding per atom of 12 clusters of four against free atoms moved by at most 0.09 eV (2%). Heaped less flat moved by at most 0.11 eV (10% of its mean size), but for one case whose new search missed the lowest heap, by 2.0 eV."], "members": [{"member": "2 atoms", "note": "In RPBE its lone adatom is another, from a wider search. The surface reacts, and a lower structure may well have been missed.", "r²SCAN+rVV10": 0.13, "RPBE": 0.04, "PBEsol": 0.22}, {"member": "3 atoms", "note": "In RPBE its lone adatom is another, from a wider search. The surface reacts, and a lower structure may well have been missed.", "r²SCAN+rVV10": -0.06, "RPBE": -0.16, "PBEsol": 0.04}], "agreement": {"margin": 0.04, "all methods": {"on_each_member's_sign": {"agree": 0, "disagree": 0, "too_close_to_tell": 2}, "on_each_pair's_order": {"agree": 1, "disagree": 0}}, "RPBE against r²SCAN+rVV10": {"on_each_member's_sign": {"agree": 1, "disagree": 0, "too_close_to_tell": 1}, "on_each_pair's_order": {"agree": 1, "disagree": 0}, "mean_difference": -0.095, "mean_absolute_difference_as_percent_of_the_mean_size": 100.0, "mean_absolute_difference_in_changes_between_members_as_percent_of_their_mean_size": 5.3}, "PBEsol against r²SCAN+rVV10": {"on_each_member's_sign": {"agree": 1, "disagree": 0, "too_close_to_tell": 1}, "on_each_pair's_order": {"agree": 1, "disagree": 0}, "mean_difference": 0.095, "mean_absolute_difference_as_percent_of_the_mean_size": 100.0, "mean_absolute_difference_in_changes_between_members_as_percent_of_their_mean_size": 5.3}}}]}